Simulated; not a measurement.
{"material": "C2/c GdNbO₄(010) on I4₁/amd ZrSiO₄(110)", "family": "junctions of semiconductors and insulators", "design": {"substrate": "ZrSiO4", "film": "GdNbO4", "fit": 1}, "method": "One abrupt interface between two stoichiometric slabs in vacuum, at 0 K, with the film strained to the substrate. Indices are on the axes of each space group's standard setting. Each crystal was relaxed beforehand in r²SCAN+rVV10 in VASP. The learned potential PET-MAD ranked its faces and endings, and with D3 chose the arrangement, and but for magnetic metals and some other magnets set the film's thinning and inner displacements and each slab's far face, which DFT holds as they are. r²SCAN+rVV10 in our DFT code (PAW, 480 eV, dipole correction) relaxed up to 6 Å on each side of the interface, and the same atoms of each slab alone, for up to three pairs of endings. The values are those of the pair with the highest work of separation less the cost of its two cuts, which is the potential's less what the bare slabs gain in DFT. Band edges are those of the unstrained bulk crystals in HSE06, plus any spin–orbit shift from r²SCAN in VASP, lined up by the atoms' potentials in each slab's middle, and followed to the interface along any field there.", "check_against_measurements": {"summary": "The valence offsets were compared with published measurements on 103 pairs, whatever face was measured, and the conduction offsets on 40, many of them derived from measured gaps. They were 0.91 and 0.93 eV off (root mean square). Half of the valence offsets were within 0.38 eV, but 19 missed by over 1 eV, and the worst by 3.9 eV. Sorted afterwards, those with a face that is said to be made neutral by a partly filled plane, or with a warning of a field, did no better than predicting no change, and those with a gap of over 6 eV were about 1.2 eV off. The work and the dipole are unchecked. About a fifth of the library was added after this comparison: most of its magnets, ordered alloys and semimetals, every crystal of over 24 atoms, and those with Pr, Nd or a noble gas.", "properties": {"valence offset": {"bar": "missed, with a mean error in a change of 0.92 eV, against a bar of 0.35 and 1.76 for predicting no change", "least_change_taken_as_resolved": "0.95 eV"}, "conduction offset": {"bar": "missed, with a mean error in a change of 0.70 eV, against a bar of 0.35 and 1.42 for predicting no change", "least_change_taken_as_resolved": "0.95 eV"}}}, "known_limit": "Where our DFT code holds a lanthanide's 4f shell in the core, it uses pslibrary's PAW files with an added f projector. That projector was set by agreement with VASP, so a repeat in VASP isn't wholly independent.", "warnings": ["The 4f electrons of Gd are held in the core, as for a trivalent atom, by pslibrary's PAW files with an added f projector that was set by agreement with VASP.", "Nothing tests how far the two crystals would react in time, or whether this interface could be grown. Other faces, endings or oxygen contents can give very different values."], "substrate": {"formula": "ZrSiO4", "space_group": "I4_1/amd", "lattice_lengths_A": [6.605, 6.605, 5.99], "face": "(110)", "cells_in_the_ending": 1, "outer_planes_before_relaxing": "O₂, ZrSi at 0.9 Å, O₂ at 1.7 Å, O₂ at 2.3 Å", "on_the_relaxed_bare_face": "each element's outermost atom lies at a depth of 0.0 Å for O, 0.8 Å for Si and 1.0 Å for Zr", "hse06_gap_eV": 6.49, "r2scan_rvv10_gap_without_spin_orbit_coupling_eV": 5.27, "spin_orbit_coupling_included": true, "bare_ionisation_energy_eV": 9.27, "bare_electron_affinity_eV": 2.78}, "film": {"formula": "GdNbO4", "space_group": "C2/c", "lattice_lengths_A": [7.089, 11.015, 5.095], "face": "(010)", "cells_in_the_ending": 1, "outer_planes_before_relaxing": "O₂, GdNb at 1.0 Å, O₂ at 2.0 Å, O₂ at 2.7 Å", "on_the_relaxed_bare_face": "each element's outermost atom lies at a depth of 0.0 Å for O, 1.0 Å for Gd and 1.1 Å for Nb", "note": "The lattice lengths are the unstrained crystal's, and the bare levels the strained film's.", "hse06_gap_eV": 5.19, "r2scan_rvv10_gap_without_spin_orbit_coupling_eV": 4.12, "spin_orbit_coupling_included": true, "bare_ionisation_energy_eV": 8.31, "bare_electron_affinity_eV": 3.13}, "fit": "2 cells of GdNbO₄(010) on 2 of ZrSiO₄(110), with [101] along [1-1-1], in 56.0 Å² and 192 atoms; the film is strained by +4.3% and −0.8% in the plane and −0.7% along its normal", "values": {"valence_offset_eV": 0.2, "conduction_offset_eV": -1.1, "work_of_separation_J_per_m2": 1.19, "shortest_distance_across_A": 2.05, "interface_dipole_eV": -0.75, "alignment": "straddling (type I), with the lower conduction edge in GdNbO₄ and the higher valence edge in GdNbO₄"}, "standard_errors": {}, "definitions": {"valence_offset_eV": "The film's valence edge less the substrate's.", "conduction_offset_eV": "The film's conduction edge less the substrate's.", "work_of_separation_J_per_m2": "The energy to part the interface into two relaxed slabs, with the film still strained.", "shortest_distance_across_A": "The shortest distance between an atom of the substrate and one of the film.", "interface_dipole_eV": "How far joining raises the film's levels against the substrate's, from where a common vacuum level puts them."}, "search": ["the learned potential PET-MAD, with D3's dispersion, relaxed 32 placings, and has a work of separation of 1.25 J/m² for this one", "ZrSiO₄ ends, before relaxing and in one cell of its face, in O₂, ZrSi at 0.9 Å, O₂ at 1.7 Å, O₂ at 2.3 Å", "GdNbO₄ ends, before relaxing and in one cell of its face, in O₂, GdNb at 1.0 Å, O₂ at 2.0 Å, O₂ at 2.7 Å", "the potential has no spin, and was given Y in place of Gd"], "other_endings": [], "bonding": "shortest distance across 2.05 Å (O–Zr, the film's atom first); contacts within 1.17 times their covalent radii and 0.7 Å of both atoms' shortest: O–Zr 7.1 per nm² at 2.05–2.30 Å, Nb–O 3.6 per nm² at 2.23–2.33 Å, Gd–O 5.4 per nm² at 2.28–2.48 Å, Gd–Si 1.8 per nm² at 2.91 Å", "structure": {"cell_A": [[5.548, 0.0, 0.0], [0.918, 10.084, 0.0], [0.0, 0.0, 53.76]], "symbols": "O O Zr Si O O O O Zr Si O O O O Zr Si O O O O Zr Si O O O O Zr Si O O O O Zr Si O O O O Zr Si O O O O Zr Si O O O O Zr Si O O O O Zr Si O O O O Zr Si O O O O Zr Si O O O O Zr Si O O O O Zr Si O O O O Zr Si O O O O Zr Si O O O O Gd Nb O O O O Nb Gd O O O O Gd Nb O O O O Nb Gd O O O O Gd Nb O O O O Nb Gd O O O O Gd Nb O O O O Nb Gd O O O O Gd Nb O O O O Nb Gd O O O O Gd Nb O O O O Nb Gd O O O O Gd Nb O O O O Nb Gd O O O O Gd Nb O O O O Nb Gd O O", "substrate_atoms": 96, "positions_from_the_learned_potential_A": [[4.2, 1.09, 7.01], [4.6, 3.94, 6.99], [6.0, 5.04, 8.04], [4.39, 2.52, 7.79], [3.04, 2.24, 8.74], [5.73, 2.82, 8.75], [1.32, 0.42, 9.44], [1.9, 4.63, 9.45], [1.62, 2.52, 10.27], [3.23, 5.04, 10.29], [5.41, 1.36, 11.15], [3.37, 3.68, 11.15], [0.6, 3.68, 11.75], [2.64, 1.36, 11.75], [4.39, 2.52, 12.61], [0.46, 5.04, 12.61], [4.7, 4.6, 13.48], [4.08, 0.44, 13.48], [2.92, 2.96, 14.09], [0.31, 2.08, 14.09], [3.23, 5.04, 14.95], [1.62, 2.52, 14.95], [1.47, 3.89, 15.81], [1.76, 1.15, 15.81], [4.54, 1.15, 16.42], [4.24, 3.89, 16.42], [2.77, 0.0, 17.28], [4.39, 2.52, 17.28], [3.09, 2.08, 18.15], [5.7, 2.96, 18.15], [1.3, 0.44, 18.76], [1.93, 4.6, 18.76], [1.62, 2.52, 19.62], [3.23, 5.04, 19.62], [5.4, 1.36, 20.51], [3.37, 3.69, 20.52], [0.58, 3.64, 21.13], [2.65, 1.4, 21.14], [4.38, 2.51, 22.05], [6.0, 5.03, 21.95], [4.72, 4.59, 22.86], [4.09, 0.43, 22.85], [2.8, 3.1, 23.62], [0.29, 2.03, 23.55], [1.04, 9.98, 24.29], [1.55, 2.48, 24.52], [0.95, 3.48, 25.65], [1.98, 1.05, 25.15], [1.88, 6.14, 7.01], [2.28, 8.98, 6.99], [3.69, 10.08, 8.04], [2.08, 7.56, 7.79], [0.72, 7.28, 8.74], [3.42, 7.86, 8.75], [4.55, 5.46, 9.44], [5.14, 9.67, 9.45], [4.85, 7.56, 10.27], [5.55, 0.0, 10.29], [3.1, 6.4, 11.15], [1.06, 8.72, 11.15], [3.83, 8.72, 11.75], [5.87, 6.41, 11.75], [2.08, 7.56, 12.61], [3.69, 10.08, 12.61], [2.39, 9.65, 13.48], [1.76, 5.48, 13.48], [6.15, 8.0, 14.09], [3.55, 7.12, 14.09], [0.92, 10.08, 14.95], [4.85, 7.56, 14.95], [4.7, 8.93, 15.81], [5.0, 6.2, 15.81], [2.22, 6.2, 16.42], [1.93, 8.93, 16.42], [6.01, 5.04, 17.28], [2.08, 7.56, 17.28], [0.77, 7.12, 18.15], [3.38, 8.0, 18.15], [4.54, 5.48, 18.76], [5.16, 9.65, 18.76], [4.85, 7.56, 19.62], [0.92, 10.08, 19.62], [3.08, 6.42, 20.45], [1.07, 8.7, 20.45], [3.86, 8.75, 21.04], [5.84, 6.37, 21.06], [2.08, 7.57, 21.88], [2.81, 0.01, 21.96], [2.41, 9.62, 22.76], [1.75, 5.5, 22.79], [6.18, 7.95, 23.32], [3.57, 7.19, 23.29], [3.21, 5.18, 24.24], [4.86, 7.58, 24.18], [4.93, 8.86, 25.17], [4.77, 6.31, 25.19], [3.63, 6.18, 46.77], [5.73, 4.0, 46.77], [1.67, 2.57, 45.78], [4.68, 5.09, 45.74], [3.27, 3.94, 44.96], [6.09, 6.23, 44.96], [0.36, 3.64, 44.11], [2.98, 1.49, 44.11], [4.45, 2.57, 43.4], [1.9, 5.09, 43.11], [5.21, 1.3, 42.26], [3.68, 3.83, 42.27], [0.9, 3.83, 41.38], [2.45, 1.3, 41.38], [4.68, 5.09, 40.51], [1.67, 2.57, 40.26], [0.23, 1.56, 39.46], [3.12, 3.57, 39.47], [3.35, 6.09, 38.72], [0.46, 4.08, 38.72], [1.9, 5.09, 37.93], [4.45, 2.57, 37.68], [2.68, 3.82, 36.8], [1.13, 6.35, 36.81], [3.9, 6.36, 35.91], [5.45, 3.82, 35.91], [1.67, 2.57, 35.04], [4.68, 5.09, 34.79], [3.24, 4.08, 34.0], [0.57, 6.09, 34.0], [0.34, 3.57, 33.25], [3.0, 1.56, 33.25], [4.45, 2.57, 32.46], [1.9, 5.09, 32.21], [5.22, 1.3, 31.34], [3.67, 3.83, 31.34], [0.93, 3.79, 30.56], [2.44, 1.3, 30.51], [4.67, 5.09, 29.66], [1.68, 2.56, 29.38], [0.26, 1.48, 28.61], [3.08, 3.65, 28.59], [3.37, 6.17, 27.95], [0.49, 4.03, 28.04], [1.99, 4.96, 27.09], [4.6, 2.65, 26.99], [3.41, 4.15, 26.02], [1.84, 6.07, 25.66], [3.17, 1.13, 46.77], [6.19, 9.04, 46.77], [2.13, 7.61, 45.78], [4.22, 0.04, 45.74], [3.73, 8.99, 44.96], [5.63, 1.19, 44.96], [0.82, 8.68, 44.11], [3.44, 6.54, 44.11], [4.91, 7.61, 43.4], [1.44, 0.05, 43.11], [5.67, 6.35, 42.26], [4.14, 8.87, 42.27], [1.36, 8.88, 41.38], [2.91, 6.34, 41.38], [4.22, 0.05, 40.51], [2.13, 7.61, 40.26], [0.69, 6.61, 39.46], [3.58, 8.61, 39.47], [2.89, 1.05, 38.72], [0.92, 9.13, 38.72], [1.44, 0.05, 37.93], [4.9, 7.61, 37.68], [3.14, 8.87, 36.8], [0.67, 1.31, 36.81], [3.44, 1.31, 35.91], [5.91, 8.86, 35.91], [2.13, 7.61, 35.04], [4.22, 0.05, 34.79], [3.69, 9.13, 34.0], [0.11, 1.05, 34.0], [0.8, 8.61, 33.25], [3.46, 6.6, 33.25], [4.91, 7.61, 32.46], [1.44, 0.05, 32.21], [5.68, 6.34, 31.34], [4.13, 8.87, 31.34], [1.39, 8.83, 30.54], [2.85, 6.38, 30.49], [4.2, 0.06, 29.63], [2.09, 7.62, 29.31], [0.76, 6.48, 28.44], [3.43, 8.77, 28.46], [2.78, 1.19, 27.8], [6.35, 9.03, 28.05], [1.29, 0.09, 27.07], [4.86, 7.63, 27.06], [2.24, 8.86, 25.8], [5.29, 0.82, 26.12]], "relaxed_positions_A": [[4.2, 1.09, 7.01], [4.6, 3.94, 6.99], [6.0, 5.04, 8.04], [4.39, 2.52, 7.79], [3.04, 2.24, 8.74], [5.73, 2.82, 8.75], [1.32, 0.42, 9.44], [1.9, 4.63, 9.45], [1.62, 2.52, 10.27], [3.23, 5.04, 10.29], [5.41, 1.36, 11.15], [3.37, 3.68, 11.15], [0.6, 3.68, 11.75], [2.64, 1.36, 11.75], [4.39, 2.52, 12.61], [0.46, 5.04, 12.61], [4.7, 4.6, 13.48], [4.08, 0.44, 13.48], [2.92, 2.96, 14.09], [0.31, 2.08, 14.09], [3.23, 5.04, 14.95], [1.62, 2.52, 14.95], [1.47, 3.89, 15.81], [1.76, 1.15, 15.81], [4.54, 1.15, 16.42], [4.24, 3.89, 16.42], [2.77, 0.0, 17.28], [4.39, 2.52, 17.28], [3.09, 2.08, 18.15], [5.7, 2.96, 18.15], [1.3, 0.44, 18.76], [1.93, 4.6, 18.76], [1.62, 2.52, 19.62], [3.23, 5.04, 19.62], [5.4, 1.36, 20.51], [3.37, 3.69, 20.51], [0.59, 3.63, 21.13], [2.64, 1.41, 21.15], [4.38, 2.51, 22.05], [5.99, 5.03, 21.95], [4.71, 4.59, 22.86], [4.1, 0.43, 22.85], [2.8, 3.1, 23.64], [0.29, 2.01, 23.56], [1.04, 9.98, 24.29], [1.55, 2.48, 24.53], [0.95, 3.49, 25.64], [2.0, 1.06, 25.18], [1.88, 6.14, 7.01], [2.28, 8.98, 6.99], [3.69, 10.08, 8.04], [2.08, 7.56, 7.79], [0.72, 7.28, 8.74], [3.42, 7.86, 8.75], [4.55, 5.46, 9.44], [5.14, 9.67, 9.45], [4.85, 7.56, 10.27], [5.55, 0.0, 10.29], [3.1, 6.4, 11.15], [1.06, 8.72, 11.15], [3.83, 8.72, 11.75], [5.87, 6.41, 11.75], [2.08, 7.56, 12.61], [3.69, 10.08, 12.61], [2.39, 9.65, 13.48], [1.76, 5.48, 13.48], [6.15, 8.0, 14.09], [3.55, 7.12, 14.09], [0.92, 10.08, 14.95], [4.85, 7.56, 14.95], [4.7, 8.93, 15.81], [5.0, 6.2, 15.81], [2.22, 6.2, 16.42], [1.93, 8.93, 16.42], [6.01, 5.04, 17.28], [2.08, 7.56, 17.28], [0.77, 7.12, 18.15], [3.38, 8.0, 18.15], [4.54, 5.48, 18.76], [5.16, 9.65, 18.76], [4.85, 7.56, 19.62], [0.92, 10.08, 19.62], [3.08, 6.42, 20.45], [1.07, 8.7, 20.45], [3.87, 8.76, 21.04], [5.84, 6.37, 21.06], [2.08, 7.57, 21.88], [2.81, 0.01, 21.96], [2.41, 9.62, 22.77], [1.74, 5.5, 22.79], [6.19, 7.94, 23.32], [3.57, 7.18, 23.28], [3.2, 5.19, 24.25], [4.87, 7.58, 24.16], [4.94, 8.86, 25.15], [4.76, 6.31, 25.18], [3.62, 6.19, 46.84], [5.72, 4.01, 46.84], [1.67, 2.58, 45.85], [4.67, 5.1, 45.81], [3.27, 3.95, 45.03], [6.08, 6.24, 45.03], [0.36, 3.65, 44.18], [2.98, 1.5, 44.18], [4.44, 2.58, 43.47], [1.9, 5.1, 43.18], [5.2, 1.31, 42.33], [3.68, 3.84, 42.34], [0.89, 3.84, 41.45], [2.44, 1.31, 41.45], [4.67, 5.1, 40.58], [1.67, 2.58, 40.33], [0.23, 1.57, 39.53], [3.11, 3.58, 39.54], [3.34, 6.1, 38.79], [0.45, 4.09, 38.79], [1.9, 5.1, 38.0], [4.44, 2.58, 37.75], [2.67, 3.83, 36.87], [1.12, 6.36, 36.88], [3.9, 6.37, 35.98], [5.45, 3.83, 35.98], [1.67, 2.58, 35.11], [4.67, 5.1, 34.86], [3.23, 4.09, 34.07], [0.57, 6.1, 34.07], [0.34, 3.58, 33.32], [3.0, 1.57, 33.32], [4.44, 2.58, 32.53], [1.9, 5.1, 32.28], [5.22, 1.31, 31.41], [3.67, 3.84, 31.41], [0.92, 3.79, 30.6], [2.44, 1.33, 30.55], [4.67, 5.1, 29.7], [1.67, 2.58, 29.41], [0.27, 1.49, 28.64], [3.09, 3.65, 28.62], [3.34, 6.19, 27.98], [0.5, 4.03, 28.05], [1.98, 4.98, 27.11], [4.59, 2.64, 26.98], [3.41, 4.2, 26.03], [1.8, 6.08, 25.68], [3.17, 1.14, 46.84], [6.18, 9.05, 46.84], [2.13, 7.62, 45.85], [4.21, 0.05, 45.81], [3.73, 8.99, 45.03], [5.62, 1.2, 45.03], [0.82, 8.69, 44.18], [3.44, 6.54, 44.18], [4.9, 7.62, 43.47], [1.44, 0.05, 43.18], [5.66, 6.35, 42.33], [4.14, 8.88, 42.34], [1.35, 8.89, 41.45], [2.9, 6.35, 41.45], [4.21, 0.06, 40.58], [2.13, 7.62, 40.33], [0.68, 6.61, 39.53], [3.57, 8.62, 39.54], [2.88, 1.06, 38.79], [0.91, 9.14, 38.79], [1.44, 0.06, 38.0], [4.9, 7.62, 37.75], [3.13, 8.88, 36.87], [0.66, 1.32, 36.88], [3.44, 1.32, 35.98], [5.91, 8.87, 35.98], [2.13, 7.62, 35.11], [4.21, 0.06, 34.86], [3.69, 9.14, 34.07], [0.11, 1.06, 34.07], [0.8, 8.62, 33.32], [3.46, 6.61, 33.32], [4.9, 7.62, 32.53], [1.44, 0.05, 32.28], [5.68, 6.35, 31.41], [4.13, 8.88, 31.41], [1.37, 8.83, 30.58], [2.84, 6.4, 30.53], [4.21, 0.07, 29.67], [2.08, 7.63, 29.34], [0.75, 6.48, 28.48], [3.44, 8.78, 28.5], [2.79, 1.18, 27.82], [6.38, 9.02, 28.07], [1.32, 0.08, 27.07], [4.86, 7.64, 27.07], [2.3, 8.83, 25.84], [5.29, 0.78, 26.13]], "largest_force_eV_per_A": 0.055}, "notes_on_the_results": {"warnings": ["In the slab of GdNbO₄, the elements' potentials have shifted from the bulk's by amounts that differ by 0.26 eV, and their mean places its edges."]}, "run_times": ["structure search with the learned potential PET-MAD and D3 (192 atoms): 714 s on 16 vCPUs (AMD EPYC).", "r²SCAN+rVV10 potentials and edges of a bulk crystal in our DFT code (12 atoms): 5 s on 16 vCPUs (AMD EPYC).", "HSE06 band edges of a bulk crystal in our DFT code (12 atoms): 9 s on 16 vCPUs (AMD EPYC).", "r²SCAN+rVV10 potentials and edges of a bulk crystal in our DFT code (12 atoms): 18 s on 16 vCPUs (AMD EPYC).", "HSE06 band edges of a bulk crystal in our DFT code (12 atoms): 48 s on 16 vCPUs (AMD EPYC).", "r²SCAN+rVV10 relaxation of a slab in our DFT code, 2 runs (96 to 192 atoms): 254 to 2,087 s each on 16 vCPUs (AMD EPYC, Intel Xeon).", "r²SCAN+rVV10 single point of a slab in our DFT code, 2 runs (96 to 192 atoms): 212 to 806 s each on 16 vCPUs (Intel Xeon).", "r²SCAN+rVV10 relaxation of a slab in our DFT code (96 atoms): 110 s on 16 vCPUs (Intel Xeon).", "r²SCAN+rVV10 single point of a slab in our DFT code (96 atoms): 46 s on 16 vCPUs (Intel Xeon)."]}